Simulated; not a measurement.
{"material": "P4₂/mnm CoF₂(101) on P6₃/mmc BaNiO₃(10-10)", "family": "junctions of semiconductors and insulators", "design": {"substrate": "BaNiO3", "film": "CoF2", "fit": 1}, "method": "One abrupt interface between two stoichiometric slabs in vacuum, at 0 K, with the film strained to the substrate. Indices are on the axes of each space group's standard setting. Each crystal was relaxed beforehand in r²SCAN+rVV10 in VASP. The learned potential PET-MAD ranked its faces and endings, and with D3 chose the arrangement, and but for magnetic metals and some other magnets set the film's thinning and inner displacements and each slab's far face, which DFT holds as they are. r²SCAN+rVV10 in our DFT code (PAW, 480 eV, dipole correction) relaxed up to 6 Å on each side of the interface, and the same atoms of each slab alone, for up to three pairs of endings. The values are those of the pair with the highest work of separation less the cost of its two cuts, which is the potential's less what the bare slabs gain in DFT. Band edges are those of the unstrained bulk crystals in HSE06, plus any spin–orbit shift from r²SCAN in VASP, lined up by the atoms' potentials in each slab's middle, and followed to the interface along any field there.", "check_against_measurements": {"summary": "The valence offsets were compared with published measurements on 103 pairs, whatever face was measured, and the conduction offsets on 40, many of them derived from measured gaps. They were 0.91 and 0.93 eV off (root mean square). Half of the valence offsets were within 0.38 eV, but 19 missed by over 1 eV, and the worst by 3.9 eV. Sorted afterwards, those with a face that is said to be made neutral by a partly filled plane, or with a warning of a field, did no better than predicting no change, and those with a gap of over 6 eV were about 1.2 eV off. The work and the dipole are unchecked. About a fifth of the library was added after this comparison: most of its magnets, ordered alloys and semimetals, every crystal of over 24 atoms, and those with Pr, Nd or a noble gas.", "properties": {"valence offset": {"bar": "missed, with a mean error in a change of 0.92 eV, against a bar of 0.35 and 1.76 for predicting no change", "least_change_taken_as_resolved": "0.95 eV"}, "conduction offset": {"bar": "missed, with a mean error in a change of 0.70 eV, against a bar of 0.35 and 1.42 for predicting no change", "least_change_taken_as_resolved": "0.95 eV"}}}, "warnings": ["HSE06 can miss a magnet's gap by over 1 eV. It makes those of iron(III)'s and chromium(III)'s oxides too wide, and those of manganese(II)'s compounds too narrow.", "Nothing tests how far the two crystals would react in time, or whether this interface could be grown. Other faces, endings or oxygen contents can give very different values."], "caution": "Some of these results are doubtful; see the notes after them.", "substrate": {"formula": "BaNiO3", "space_group": "P6_3/mmc", "lattice_lengths_A": [5.616, 5.616, 4.764], "face": "(10-10)", "cells_in_the_ending": 1, "outer_planes_before_relaxing": "BaO, O₂ at 0.9 Å, Ni₂ at 1.6 Å, O₂ at 2.3 Å", "on_the_relaxed_bare_face": "each element's outermost atom lies at a depth of 0.0 Å for O, 0.0 Å for Ba and 1.4 Å for Ni", "hse06_gap_eV": 3.2, "r2scan_rvv10_gap_without_spin_orbit_coupling_eV": 1.62, "spin_orbit_coupling_included": true, "bare_ionisation_energy_eV": 5.3, "bare_electron_affinity_eV": 2.1}, "film": {"formula": "CoF2", "space_group": "P4_2/mnm", "lattice_lengths_A": [4.632, 4.632, 3.179], "face": "(101)", "cells_in_the_ending": 1, "outer_planes_before_relaxing": "F₂, Co₂ at 0.8 Å, F₂ at 1.6 Å, F₂ at 2.6 Å", "on_the_relaxed_bare_face": "each element's outermost atom lies at a depth of 0.0 Å for F and 0.8 Å for Co", "space_group_note": "The group is that without the spins. The cell was relaxed in a magnetic order of lower symmetry.", "note": "The lattice lengths are the unstrained crystal's, and the bare levels the strained film's.", "hse06_gap_eV": 4.97, "r2scan_rvv10_gap_without_spin_orbit_coupling_eV": 1.71, "spin_orbit_coupling_included": false, "bare_ionisation_energy_eV": 7.51, "bare_electron_affinity_eV": 2.55}, "fit": "1 cell of CoF₂(101) on 1 of BaNiO₃(10-10), with [010] along [0001], in 26.7 Å² and 92 atoms; the film is strained by +2.9% and +0.0% in the plane and −1.4% along its normal", "values": {"valence_offset_eV": -0.1, "conduction_offset_eV": 1.67, "work_of_separation_J_per_m2": 0.74, "shortest_distance_across_A": 2.12, "interface_dipole_eV": 2.12, "alignment": "between types I and II, as the two valence edges are nearly level"}, "standard_errors": {}, "definitions": {"valence_offset_eV": "The film's valence edge less the substrate's.", "conduction_offset_eV": "The film's conduction edge less the substrate's.", "work_of_separation_J_per_m2": "The energy to part the interface into two relaxed slabs, with the film still strained.", "shortest_distance_across_A": "The shortest distance between an atom of the substrate and one of the film.", "interface_dipole_eV": "How far joining raises the film's levels against the substrate's, from where a common vacuum level puts them."}, "search": ["the learned potential PET-MAD, with D3's dispersion, relaxed 32 placings, and has a work of separation of 0.81 J/m² for this one", "BaNiO₃ ends, before relaxing and in one cell of its face, in BaO, O₂ at 0.9 Å, Ni₂ at 1.6 Å, O₂ at 2.3 Å", "CoF₂ ends, before relaxing and in one cell of its face, in F₂, Co₂ at 0.8 Å, F₂ at 1.6 Å, F₂ at 2.6 Å", "the potential has no spin, and was given Zn in place of Co"], "other_endings": [], "bonding": "shortest distance across 2.12 Å (Co–O, the film's atom first); contacts within 1.17 times their covalent radii and 0.7 Å of both atoms' shortest: Co–O 3.7 per nm² at 2.12 Å, F–Ba 7.5 per nm² at 2.60–2.86 Å", "magnetism": ["bulk CoF₂ is antiferromagnetic, with 2.7 µB on Co, which came lowest from 7 collinear starts in VASP's r²SCAN before it was relaxed; longer and non-collinear orders weren't tried, and the real crystal's may differ", "in our DFT code's spheres, which differ from VASP's, its magnetic atoms nearest the interface have 2.5 µB on Co, against 2.5 µB on Co at the bare face; inside the slab they have 2.6 µB on Co", "CoF₂'s cells are counted as magnetic ones, and its slab's moments needn't cancel", "with spins started as in the bulk, the joined cell has 0.0 µB, and its parts 0.0"], "moments_of_the_structures_atoms_bohr_magnetons": [-0.0, -0.0, -0.0, -0.0, 0.0, 0.0, -0.0, -0.0, 0.0, 0.0, -0.0, 0.0, -0.0, -0.0, -0.0, 0.0, -0.0, 0.0, -0.0, 0.0, 0.0, 0.0, -0.0, 0.0, 0.0, -0.0, -0.0, 0.0, -0.0, 0.0, 0.0, 0.0, -0.0, -0.0, 0.0, 0.0, -0.0, -0.0, 0.0, -0.0, 0.0, -0.02, 0.0, 0.0, -0.0, -0.02, 0.0, -0.0, -0.01, 0.0, -0.0, 0.0, 2.52, -2.52, -0.02, 0.02, -0.03, 0.03, 2.59, -2.59, -0.03, 0.03, -0.03, 0.03, 2.59, -2.59, -0.03, 0.03, -0.03, 0.03, 2.59, -2.59, -0.02, 0.03, -0.02, 0.03, 2.59, -2.59, -0.03, 0.03, -0.03, 0.02, 2.59, -2.58, -0.02, 0.04, -0.01, 0.03, 2.48, -2.54, 0.01, 0.02], "structure": {"cell_A": [[4.764, 0.0, 0.0], [0.0, 5.616, 0.0], [0.0, 0.0, 56.0]], "symbols": "Ba O O O Ni Ni O O O Ba Ba O O O Ni Ni O O O Ba Ba O O O Ni Ni O O O Ba Ba O O O Ni Ni O O O Ba Ba O O O Ni Ni O O O Ba F F Co Co F F F F Co Co F F F F Co Co F F F F Co Co F F F F Co Co F F F F Co Co F F F F Co Co F F", "substrate_atoms": 50, "positions_from_the_learned_potential_A": [[3.57, 2.81, 7.49], [3.57, 0.0, 7.49], [1.19, 4.34, 8.22], [1.19, 1.27, 8.21], [2.38, 0.0, 8.9], [0.01, 0.0, 8.9], [3.58, 1.26, 9.63], [3.58, 4.36, 9.63], [1.2, 0.0, 10.36], [1.19, 2.81, 10.61], [3.57, 5.62, 12.2], [3.57, 2.81, 12.38], [1.19, 1.56, 13.1], [1.19, 4.06, 13.1], [2.38, 2.81, 13.82], [0.0, 2.81, 13.82], [3.57, 4.06, 14.54], [3.57, 1.56, 14.54], [1.19, 2.81, 15.26], [1.19, 0.0, 15.44], [3.57, 2.81, 17.06], [3.57, 5.62, 17.24], [1.19, 4.37, 17.96], [1.19, 1.25, 17.96], [2.38, 5.62, 18.69], [0.0, 5.62, 18.69], [3.57, 1.25, 19.41], [3.57, 4.37, 19.41], [1.19, 5.62, 20.13], [1.19, 2.81, 20.31], [3.57, 5.62, 21.93], [3.57, 2.81, 22.11], [1.19, 1.56, 22.83], [1.19, 4.06, 22.83], [2.38, 2.81, 23.55], [0.0, 2.81, 23.55], [3.57, 4.06, 24.27], [3.57, 1.56, 24.27], [1.19, 2.81, 24.99], [1.19, 0.0, 25.21], [3.55, 2.8, 26.8], [3.58, 0.02, 27.02], [1.21, 4.37, 27.72], [1.21, 1.25, 27.76], [2.4, 5.61, 28.48], [0.0, 5.61, 28.46], [3.6, 1.24, 29.15], [3.6, 4.33, 29.08], [1.17, 5.58, 29.94], [1.12, 2.81, 29.94], [0.42, 4.44, 48.51], [4.74, 1.63, 48.51], [3.91, 3.18, 47.74], [1.24, 0.38, 47.74], [2.33, 2.05, 47.09], [2.83, 4.86, 47.09], [0.46, 0.55, 45.9], [4.7, 3.36, 45.9], [3.73, 5.0, 45.22], [1.42, 2.19, 45.23], [2.31, 3.83, 44.44], [2.84, 1.02, 44.44], [0.45, 2.28, 43.41], [4.71, 5.09, 43.41], [3.77, 1.12, 42.63], [1.38, 3.92, 42.63], [2.32, 5.57, 41.85], [2.83, 2.76, 41.85], [0.45, 4.08, 40.83], [4.71, 1.27, 40.83], [3.77, 2.91, 40.05], [1.38, 0.11, 40.05], [2.32, 1.75, 39.27], [2.83, 4.56, 39.27], [0.45, 0.26, 38.25], [4.71, 3.07, 38.24], [3.77, 4.71, 37.46], [1.38, 1.9, 37.46], [2.32, 3.55, 36.69], [2.83, 0.74, 36.68], [0.5, 2.0, 35.6], [4.67, 4.77, 35.61], [3.8, 0.79, 34.88], [1.41, 3.71, 34.89], [2.32, 5.31, 34.06], [2.9, 2.51, 34.34], [0.6, 3.74, 32.89], [4.75, 0.96, 32.97], [3.73, 2.71, 32.61], [1.51, 5.49, 32.08], [2.42, 1.55, 31.8], [2.92, 4.16, 31.65]], "relaxed_positions_A": [[3.57, 2.81, 7.49], [3.57, 0.0, 7.49], [1.19, 4.34, 8.22], [1.19, 1.27, 8.21], [2.38, 0.0, 8.9], [0.01, 0.0, 8.9], [3.58, 1.26, 9.63], [3.58, 4.36, 9.63], [1.2, 0.0, 10.36], [1.19, 2.81, 10.61], [3.57, 5.62, 12.2], [3.57, 2.81, 12.38], [1.19, 1.56, 13.1], [1.19, 4.06, 13.1], [2.38, 2.81, 13.82], [0.0, 2.81, 13.82], [3.57, 4.06, 14.54], [3.57, 1.56, 14.54], [1.19, 2.81, 15.26], [1.19, 0.0, 15.44], [3.57, 2.81, 17.06], [3.57, 5.62, 17.24], [1.19, 4.37, 17.96], [1.19, 1.25, 17.96], [2.38, 5.62, 18.69], [0.0, 5.62, 18.69], [3.57, 1.25, 19.41], [3.57, 4.37, 19.41], [1.19, 5.62, 20.13], [1.19, 2.81, 20.31], [3.57, 5.62, 21.93], [3.57, 2.81, 22.11], [1.19, 1.56, 22.83], [1.19, 4.06, 22.83], [2.38, 2.81, 23.55], [0.0, 2.81, 23.55], [3.57, 4.06, 24.27], [3.57, 1.56, 24.27], [1.19, 2.81, 24.99], [1.19, 0.0, 25.19], [3.56, 2.81, 26.78], [3.6, 0.02, 27.02], [1.23, 4.38, 27.72], [1.23, 1.25, 27.75], [2.43, 5.61, 28.48], [0.03, 5.61, 28.46], [3.62, 1.25, 29.16], [3.62, 4.33, 29.08], [1.2, 5.58, 29.94], [1.17, 2.81, 29.87], [0.42, 4.36, 48.48], [4.73, 1.55, 48.48], [3.91, 3.1, 47.71], [1.24, 0.3, 47.71], [2.33, 1.97, 47.05], [2.82, 4.78, 47.05], [0.46, 0.47, 45.87], [4.69, 3.28, 45.87], [3.73, 4.92, 45.19], [1.42, 2.11, 45.19], [2.31, 3.75, 44.41], [2.84, 0.94, 44.41], [0.44, 2.2, 43.38], [4.71, 5.01, 43.38], [3.77, 1.04, 42.6], [1.38, 3.84, 42.6], [2.32, 5.49, 41.82], [2.83, 2.68, 41.82], [0.44, 4.0, 40.8], [4.71, 1.2, 40.8], [3.77, 2.84, 40.02], [1.38, 0.03, 40.02], [2.32, 1.67, 39.24], [2.83, 4.48, 39.24], [0.44, 0.18, 38.21], [4.71, 2.99, 38.21], [3.77, 4.63, 37.43], [1.38, 1.82, 37.43], [2.32, 3.47, 36.65], [2.83, 0.66, 36.65], [0.48, 1.97, 35.6], [4.68, 4.76, 35.59], [3.78, 0.79, 34.83], [1.4, 3.66, 34.84], [2.27, 5.32, 34.06], [2.93, 2.52, 34.28], [0.58, 3.76, 32.88], [4.72, 0.99, 32.98], [3.74, 2.71, 32.48], [1.43, 5.48, 32.05], [2.36, 1.57, 31.82], [2.9, 4.21, 31.66]], "largest_force_eV_per_A": 0.046}, "notes_on_the_results": {"warnings": ["CoF₂'s d shells can be filled in several ways of nearly equal energy, and no lower one was sought, in the bulk or in a slab. Its gap and the work are less sure for that."]}, "run_times": ["structure search with the learned potential PET-MAD and D3 (92 atoms): 175 s on 16 vCPUs (AMD EPYC).", "r²SCAN+rVV10 potentials and edges of a bulk crystal in our DFT code, 2 runs (6 to 10 atoms): 5 to 6 s each on 16 vCPUs (AMD EPYC).", "HSE06 band edges of a bulk crystal in our DFT code, 2 runs (6 to 10 atoms): 8 to 9 s each on 16 vCPUs (AMD EPYC).", "r²SCAN+rVV10 relaxation of a slab in our DFT code, 3 runs (42 to 92 atoms): 76 to 1,472 s each on 16 vCPUs (AMD EPYC, Intel Xeon).", "r²SCAN+rVV10 single point of a slab in our DFT code, 3 runs (42 to 92 atoms): 36 to 411 s each on 16 vCPUs (AMD EPYC, Intel Xeon)."]}